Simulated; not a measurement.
{"step": "PH2* → PH* + H*", "face": "RhAl(110)", "method": "r²SCAN+rVV10 single points in two plane-wave PAW programs, our DFT code and VASP 6.6.1 (at 600 eV, mostly on its GW or hard potentials, with real-space projectors and from a rough start in RPBE), on a saddle and the minima on its two sides, as rev-vdW-DF2 made them from a learned potential's path. They share the slab of 64 atoms, the k-mesh and the smearing. Both values are without spin, so that they can be compared. rev-vdW-DF2 found no moment at the saddle, though r²SCAN may have a lower, magnetic state. The minima needn't be the lowest states of the reactants and products, and a star marks what is adsorbed. This tests the programs, and says nothing of the functional's own error.", "bonded": {"before": "P to 1 Al and 2 Rh; H to 1 Rh", "top": "P to 1 Al and 2 Rh; H to 1 Rh", "after": "P to 1 Al and 2 Rh; H to 2 Rh"}, "top_above_the_minimum_before_it_eV": {"our DFT code": 0.072, "VASP": 0.074, "difference": "0.002 eV, of values near zero"}, "top_above_the_minimum_after_it_eV": {"our DFT code": 0.322, "VASP": 0.323, "difference": "0.001 eV, 0.3% of their mean size"}, "run_times": ["r²SCAN+rVV10 single point on a slab in our DFT code, with a search for lower electronic states, 3 runs (67 atoms): 77 to 210 s each on 16 vCPUs (AMD EPYC, Intel Xeon)."]}